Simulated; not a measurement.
{"series": "The cleavage of hcp crystals on (0 0 0 1), with H between sites, 1 in 3 cells", "what_changes": "the crystal", "about": "These values are gathered from the members' own records, and the series may have further members that aren't given here. A pair of members is compared in the methods that have both. The methods disagree on it if two put it in opposite orders, each by more than any stated margin, and it's otherwise too close to tell if one is within that margin. Signs are counted likewise. A percentage is null where the mean size is within the margin. Agreement between methods doesn't show that they're right.", "quantities": [{"quantity": "the change in the relaxed work of separation, in eV for each guest", "methods_and_checks": [{"for": ["Co"], "about": "The work of separation is the energy to part the crystal at a cut, per unit area, and so is the sum of the two new faces' energies. The rigid one moves the two sides apart with no atom relaxed, and the traction is its slope with the opening. The relaxed work's change for each guest is the guest's energy on the new face less that in the crystal, which is the segregation energy in Rice and Wang's theory of embrittlement. A negative one weakens the crystal. The number of guests is fixed, as in a fast fracture, and every cell is neutral. PBEsol relaxed a member in VASP 6.6.1 (a patched build), and any other functional is a single point on its structures, strained to its own lattice but for HSE06 and r²SCAN+rVV10. On the cases calculated so far, the main method passed its check against published measurements, most of them taken from abstracts or at second hand: against hydrogen's measured heats of adsorption on metals, less those of solution, the sign was right in 16 of 16. The size was off by 27% (0.19 eV) at the median of 16, and typically 1.3 times the measured one, and the order was right in 96% of the pairs whose measurements differ by over 30%."}, {"for": ["Ru"], "about": "The work of separation is the energy to part the crystal at a cut, per unit area, and so is the sum of the two new faces' energies. The rigid one moves the two sides apart with no atom relaxed, and the traction is its slope with the opening. The relaxed work's change for each guest is the guest's energy on the new face less that in the crystal, which is the segregation energy in Rice and Wang's theory of embrittlement. A negative one weakens the crystal. The number of guests is fixed, as in a fast fracture, and every cell is neutral. r²SCAN relaxed a member in VASP 6.6.1 (a patched build), and any other functional is a single point on its structures, strained to its own lattice but for HSE06 and r²SCAN+rVV10. On the cases calculated so far, the main method passed its check against published measurements, most of them taken from abstracts or at second hand: against hydrogen's measured heats of adsorption on metals, less those of solution, the sign was right in 16 of 16. The size was off by 27% (0.19 eV) at the median of 16, and typically 1.3 times the measured one, and the order was right in 96% of the pairs whose measurements differ by over 30%."}], "members": [{"member": "Co", "PBEsol": -0.63, "r2SCAN": -0.73, "RPBE": -0.66, "r2SCAN+rVV10": -0.72}, {"member": "Ru", "r2SCAN": -1.04, "PBEsol": -0.99, "RPBE": -0.96, "r2SCAN+rVV10": -1.04}], "agreement": {"margin": 0.03, "all methods": {"on_each_member's_sign": {"agree": 2, "disagree": 0}, "on_each_pair's_order": {"agree": 1, "disagree": 0}}, "r2SCAN against PBEsol": {"on_each_member's_sign": {"agree": 2, "disagree": 0}, "on_each_pair's_order": {"agree": 1, "disagree": 0}, "mean_difference": -0.075, "mean_absolute_difference_as_percent_of_the_mean_size": 9.3, "mean_absolute_difference_in_changes_between_members_as_percent_of_their_mean_size": 13.9}, "RPBE against PBEsol": {"on_each_member's_sign": {"agree": 2, "disagree": 0}, "on_each_pair's_order": {"agree": 1, "disagree": 0}, "mean_difference": 0.0, "mean_absolute_difference_as_percent_of_the_mean_size": 3.7, "mean_absolute_difference_in_changes_between_members_as_percent_of_their_mean_size": 16.7}, "r2SCAN+rVV10 against PBEsol": {"on_each_member's_sign": {"agree": 2, "disagree": 0}, "on_each_pair's_order": {"agree": 1, "disagree": 0}, "mean_difference": -0.07, "mean_absolute_difference_as_percent_of_the_mean_size": 8.6, "mean_absolute_difference_in_changes_between_members_as_percent_of_their_mean_size": 11.1}}}, {"quantity": "the change in the peak of the rigid traction, in per cent", "methods_and_checks": [{"for": ["Co"], "about": "The work of separation is the energy to part the crystal at a cut, per unit area, and so is the sum of the two new faces' energies. The rigid one moves the two sides apart with no atom relaxed, and the traction is its slope with the opening. The relaxed work's change for each guest is the guest's energy on the new face less that in the crystal, which is the segregation energy in Rice and Wang's theory of embrittlement. A negative one weakens the crystal. The number of guests is fixed, as in a fast fracture, and every cell is neutral. PBEsol relaxed a member in VASP 6.6.1 (a patched build), and any other functional is a single point on its structures, strained to its own lattice but for HSE06 and r²SCAN+rVV10. On the cases calculated so far, the main method passed its check against published measurements, most of them taken from abstracts or at second hand: against hydrogen's measured heats of adsorption on metals, less those of solution, the sign was right in 16 of 16. The size was off by 27% (0.19 eV) at the median of 16, and typically 1.3 times the measured one, and the order was right in 96% of the pairs whose measurements differ by over 30%."}, {"for": ["Ru"], "about": "The work of separation is the energy to part the crystal at a cut, per unit area, and so is the sum of the two new faces' energies. The rigid one moves the two sides apart with no atom relaxed, and the traction is its slope with the opening. The relaxed work's change for each guest is the guest's energy on the new face less that in the crystal, which is the segregation energy in Rice and Wang's theory of embrittlement. A negative one weakens the crystal. The number of guests is fixed, as in a fast fracture, and every cell is neutral. r²SCAN relaxed a member in VASP 6.6.1 (a patched build), and any other functional is a single point on its structures, strained to its own lattice but for HSE06 and r²SCAN+rVV10. On the cases calculated so far, the main method passed its check against published measurements, most of them taken from abstracts or at second hand: against hydrogen's measured heats of adsorption on metals, less those of solution, the sign was right in 16 of 16. The size was off by 27% (0.19 eV) at the median of 16, and typically 1.3 times the measured one, and the order was right in 96% of the pairs whose measurements differ by over 30%."}], "members": [{"member": "Co", "PBEsol": -7.2, "r2SCAN": -9.6, "RPBE": -7.7, "r2SCAN+rVV10": -9.1}, {"member": "Ru", "r2SCAN": -10.7, "PBEsol": -9.5, "RPBE": -10.2, "r2SCAN+rVV10": -10.2}], "agreement": {"margin": 1.0, "all methods": {"on_each_member's_sign": {"agree": 2, "disagree": 0}, "on_each_pair's_order": {"agree": 1, "disagree": 0}}, "r2SCAN against PBEsol": {"on_each_member's_sign": {"agree": 2, "disagree": 0}, "on_each_pair's_order": {"agree": 1, "disagree": 0}, "mean_difference": -1.8, "mean_absolute_difference_as_percent_of_the_mean_size": 21.6, "mean_absolute_difference_in_changes_between_members_as_percent_of_their_mean_size": 52.2}, "RPBE against PBEsol": {"on_each_member's_sign": {"agree": 2, "disagree": 0}, "on_each_pair's_order": {"agree": 1, "disagree": 0}, "mean_difference": -0.6, "mean_absolute_difference_as_percent_of_the_mean_size": 7.2, "mean_absolute_difference_in_changes_between_members_as_percent_of_their_mean_size": 8.7}, "r2SCAN+rVV10 against PBEsol": {"on_each_member's_sign": {"agree": 2, "disagree": 0}, "on_each_pair's_order": {"agree": 1, "disagree": 0}, "mean_difference": -1.3, "mean_absolute_difference_as_percent_of_the_mean_size": 15.6, "mean_absolute_difference_in_changes_between_members_as_percent_of_their_mean_size": 52.2}}}]}